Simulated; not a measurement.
{"material": "amorphous La₄₅Si₃₅Sc₂₀ oxide", "family": "silicate, aluminate and oxynitride glasses", "design": {"Al": 0, "Mg": 0, "Sr": 0, "La": 45, "Y": 0, "Sc": 20, "Ta": 0, "Ti": 0, "nitrogen": 0}, "nominal_atomic_percent": {"La": 16.82, "Si": 13.08, "Sc": 7.48, "O": 62.62}, "method": "One small cell of this glass, which a learned potential quenched from the melt. r²SCAN in the DFT code relaxed the atoms without spin, in a cell whose volume the potential had set, and HSE06 was run on the result. A gap lies between a cell's highest filled and lowest empty levels at Γ, so tail and defect states count. The formation energy is from the elements' crystals and O₂ and N₂ molecules, with no correction. The quench is many orders of magnitude faster than any real melt's, and the glass has no hydrogen or pores, so a deposited film may be denser or lighter. This composition may crystallise or unmix when it is really melted.", "check_against_measurements": "None of these values has been checked against measurements.", "atoms_in_the_cell": {"La": 14, "O": 52, "Sc": 6, "Si": 11}, "shows_crystalline_order": false, "formation_energy_ev_per_atom": -3.481, "r2scan_gap_ev": 4.601, "hse06_gap_ev": 5.856, "relaxation": {"converged": true, "steps": 7, "energy_change_ev": -0.099, "largest_force_left_ev_per_angstrom": 0.016}, "structure_from_the_learned_potential": {"cubic_cell_side_angstrom": 10.606, "positions_angstrom": {"La": [[2.699, 7.293, 2.694], [7.173, 5.376, 2.356], [6.088, 9.434, 10.032], [8.314, 0.533, 5.857], [8.703, 6.777, 9.259], [4.599, 0.138, 4.38], [4.845, 4.954, 10.158], [9.609, 10.584, 10.041], [0.072, 3.315, 8.596], [2.147, 2.824, 2.051], [3.375, 4.411, 5.792], [7.42, 4.306, 6.03], [1.791, 8.153, 9.336], [3.346, 1.197, 8.89]], "O": [[6.825, 10.357, 4.397], [3.423, 1.005, 0.742], [0.172, 5.442, 9.875], [2.241, 5.412, 4.168], [9.462, 5.024, 7.35], [6.166, 9.372, 1.829], [1.433, 10.588, 10.109], [5.743, 0.794, 8.789], [2.135, 3.664, 10.246], [7.009, 7.512, 3.624], [1.127, 9.913, 7.497], [0.158, 3.295, 3.402], [2.729, 6.224, 10.456], [7.549, 2.861, 8.713], [9.908, 1.114, 7.697], [4.503, 8.506, 3.68], [8.11, 9.061, 9.138], [2.78, 7.922, 6.899], [9.269, 9.454, 2.026], [0.079, 6.557, 5.42], [0.425, 0.646, 5.321], [6.391, 2.107, 6.521], [5.891, 1.689, 2.861], [3.898, 9.306, 8.852], [1.315, 0.464, 2.167], [1.67, 8.912, 4.166], [8.741, 5.435, 4.172], [10.418, 8.222, 0.055], [4.838, 3.166, 8.469], [1.296, 5.084, 1.702], [1.726, 1.974, 7.328], [7.552, 0.778, 0.479], [6.111, 6.817, 8.904], [9.574, 9.072, 5.15], [1.462, 4.954, 7.122], [5.244, 5.631, 6.67], [3.827, 10.471, 6.535], [2.715, 8.973, 1.053], [9.854, 2.354, 10.461], [8.732, 2.761, 5.034], [0.124, 7.313, 7.764], [5.414, 8.384, 6.882], [7.001, 4.575, 0.181], [7.55, 6.87, 6.624], [5.804, 4.144, 4.106], [4.532, 3.788, 1.771], [9.209, 0.999, 3.362], [8.374, 7.035, 1.04], [10.524, 7.226, 2.65], [5.211, 6.873, 1.772], [8.334, 3.19, 2.292], [3.699, 2.562, 3.971]], "Sc": [[0.098, 10.106, 3.578], [0.953, 8.502, 5.973], [7.433, 0.277, 2.466], [0.23, 5.384, 3.595], [7.96, 2.758, 0.219], [8.589, 7.358, 4.889]], "Si": [[5.765, 8.082, 2.744], [6.173, 2.221, 8.137], [2.238, 10.505, 0.94], [0.716, 0.752, 6.891], [0.175, 5.907, 6.922], [1.518, 5.134, 0.094], [9.644, 7.952, 1.483], [3.938, 9.013, 7.222], [6.034, 6.922, 7.264], [9.282, 2.634, 3.502], [5.066, 3.051, 3.133]]}}, "structure_relaxed_by_dft": {"cubic_cell_side_angstrom": 10.606, "positions_angstrom": {"La": [[2.708, 7.283, 2.637], [7.153, 5.376, 2.352], [6.095, 9.409, 10.034], [8.321, 0.54, 5.858], [8.715, 6.774, 9.284], [4.589, 0.148, 4.379], [4.873, 4.966, 10.162], [9.618, 10.589, 10.083], [0.054, 3.297, 8.595], [2.137, 2.815, 2.049], [3.347, 4.455, 5.78], [7.39, 4.321, 6.012], [1.784, 8.164, 9.32], [3.377, 1.174, 8.874]], "O": [[6.817, 10.335, 4.414], [3.424, 1.008, 0.752], [0.174, 5.417, 9.882], [2.23, 5.423, 4.174], [9.459, 5.009, 7.35], [6.168, 9.372, 1.829], [1.462, 10.598, 10.07], [5.787, 0.756, 8.76], [2.143, 3.664, 10.26], [7.001, 7.51, 3.605], [1.16, 9.896, 7.445], [0.137, 3.307, 3.415], [2.711, 6.248, 10.463], [7.596, 2.816, 8.732], [9.93, 1.09, 7.712], [4.49, 8.503, 3.671], [8.117, 9.051, 9.164], [2.8, 7.905, 6.876], [9.246, 9.441, 2.046], [0.073, 6.544, 5.417], [0.425, 0.686, 5.314], [6.381, 2.126, 6.536], [5.898, 1.701, 2.893], [3.893, 9.278, 8.839], [1.288, 0.463, 2.122], [1.655, 8.921, 4.141], [8.738, 5.459, 4.167], [10.421, 8.215, 0.081], [4.884, 3.138, 8.552], [1.307, 5.082, 1.708], [1.741, 1.959, 7.343], [7.579, 0.769, 0.501], [6.13, 6.862, 8.909], [9.606, 9.069, 5.14], [1.457, 4.963, 7.118], [5.222, 5.634, 6.734], [3.83, 10.467, 6.535], [2.687, 8.978, 1.039], [9.841, 2.345, 10.478], [8.702, 2.766, 5.022], [0.106, 7.302, 7.768], [5.418, 8.394, 6.86], [7.024, 4.604, 0.145], [7.533, 6.865, 6.613], [5.785, 4.159, 4.125], [4.566, 3.804, 1.773], [9.191, 1.005, 3.353], [8.365, 7.042, 1.037], [10.507, 7.219, 2.657], [5.202, 6.882, 1.761], [8.333, 3.219, 2.294], [3.684, 2.572, 3.96]], "Sc": [[0.106, 10.12, 3.585], [0.969, 8.482, 5.94], [7.432, 0.252, 2.48], [0.205, 5.385, 3.597], [7.966, 2.751, 0.245], [8.567, 7.379, 4.872]], "Si": [[5.751, 8.087, 2.737], [6.21, 2.206, 8.157], [2.239, 10.515, 0.915], [0.727, 0.748, 6.891], [0.157, 5.904, 6.921], [1.528, 5.133, 0.096], [9.629, 7.947, 1.498], [3.941, 9.005, 7.205], [6.026, 6.941, 7.27], [9.266, 2.637, 3.498], [5.062, 3.062, 3.148]]}}, "run_times": ["a learned potential's quench at 7 K/ps in LAMMPS, 4 melts to a run, 4 runs (396 to 404 atoms): 3,531 to 3,586 s each on 4 vCPUs (AMD EPYC).", "a learned potential's quench of 6 small cells in LAMMPS (83 atoms): 245 s on 4 vCPUs (AMD EPYC).", "r²SCAN relaxation, 6 runs (80 to 83 atoms): 42 to 220 s each on 16 vCPUs (AMD EPYC, Intel Xeon).", "r²SCAN single point, 6 runs (80 to 83 atoms): 8 to 19 s each on 16 vCPUs (AMD EPYC, Intel Xeon).", "HSE06 single point, 6 runs (80 to 83 atoms): 63 to 253 s each on 16 vCPUs (AMD EPYC, Intel Xeon)."]}